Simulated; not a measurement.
{"property": "cleavage", "host": "HfO2", "host_structure": "polar orthorhombic", "plane": "(1 0 0)", "series": ["The cleavage of polar orthorhombic HfO2", "The cleavage of polar orthorhombic crystals on (1 0 0)"], "definition": "The work of separation is the energy to part the crystal at a cut, per unit area, and so is the sum of the two new faces' energies. The rigid one moves the two sides apart with no atom relaxed, and the traction is its slope with the opening. The cut is the one with the lowest relaxed work that was found in the plane's own cell, and the lowest work also counts any wider cell that was searched. Griffith's toughness is the stress intensity at which a sharp mode-I crack on this plane releases the lowest work, by anisotropic elasticity in plane strain. It is given as a range over the directions of the crack's front. It leaves out lattice trapping and plastic flow, so a ductile metal's real toughness is far higher. The z axis is the plane's normal, so a slab's upper face is (1 0 0).", "method": "r²SCAN in VASP 6.6.1 (a patched build), on 36 atoms that are 15.7 Å thick, in a cell of 5.03 × 5.05 Å, with about 12.5 Å of vacuum once they're apart. The learned potential PET-MAD ranked 21 cuts of the plane's own cell, and searched the lowest for other forms, in 158 relaxations from shakes and bursts of heat. It searched 3 doubled cells likewise, for reconstructions and stepped cuts, in 3376 more. r²SCAN then relaxed the starts that are listed, and every value and structure here is DFT's. No atom was added or removed, and a reconstruction of a longer period would be missed. Forms in which N or O pairs as in a molecule were left out, where there was any other. Proposed forms in which a layer peels off were left out, since in a metastable crystal they begin another phase. So were clean faces on which the search's heat or hard shakes had put an atom on another element's site, or sunk one metal below another, which takes diffusion. The slab's middle, with 10 of its atoms, was held as in the crystal. The rest was relaxed on 8 k-points, and the energy is on 25 k-points, with Gaussian smearing of 0.07 eV and, where its faces differ, a dipole correction. A relaxation had that only if the slab has a gap and its two vacuum levels differ by over 1 eV. The closed cell has the same points in the plane, and its cut was opened by lengthening its third vector. All values are from plane waves to 600 eV and the PAW datasets Hf_sv_GW and O_GW_new. Stresses were corrected for the basis's Pulay stress. Moments, parallel on each face, were tried on the atoms that lose bonds, in the rigid cut and in any low slab with a gap under 0.6 eV. A magnetic state is given if it's over 4 meV lower, so where moments are just setting in, a traction can be too high by a few per cent of the peak. PBEsol and r²SCAN+rVV10 repeated the key energies, and the traction at r²SCAN's peak, as single points on its structures, strained to their own lattices, but for r²SCAN+rVV10, which is on r²SCAN's. HSE06 repeated the relaxed work on the unstrained structures and 9 k-points, with r²SCAN's change to the finer mesh added. The other functionals had the starting moments of r²SCAN's magnetic states, and tried no others. Bader's charges are from critic2. Neighbours are listed out to 2.48 Å, or to 1.22 times the nearest one's distance if that is more, and gaps are those on the k-mesh. There is no spin–orbit coupling, zero-point motion or temperature.", "known_errors": "On the cases calculated so far, the main method missed its check against published measurements, most of them taken from abstracts or at second hand: Griffith's toughness was off by 31% (0.18 MPa√m) at the median of 37 measured planes of brittle crystals, and too low in 25, and the order was right in 92% of the pairs whose measurements differ by over 30%. The plane of lowest toughness was one that is seen to cleave most readily in 36 of 47 crystals. In a sample of planes, a finer k-mesh or a thicker slab moved the work by under 1%, but by 3% where a face reconstructs deeply. Single points in a second code, our DFT code, on the same structures gave most works within 2%, and all within about 4%. With dispersion a slab still attracts its images: twice the vacuum raised such functionals' works by up to 0.013 J/m², which is 3% of a layered crystal's. A harder search of the wider cells was then added wherever a wider form competes, except in metallic elements, but such a plane may have a still lower one. The traction is that of the cut of the lowest rigid work, and on the learned potential another cut's peak is over 10% lower in 4% of planes.", "doubts": ["Some of these results are doubtful; see the notes after them."], "rigid_work_of_separation_J_per_m2": {"r2SCAN": 4.94, "PBEsol": 4.65, "r2SCAN+rVV10": 5.46}, "relaxed_work_of_separation_J_per_m2": {"r2SCAN": 3.44, "PBEsol": 3.29, "r2SCAN+rVV10": 3.99, "HSE06": 3.1}, "relaxed_work_of_separation_in_a_wider_cell_J_per_m2": {"r2SCAN": 3.38, "PBEsol": 3.24, "r2SCAN+rVV10": 3.95, "HSE06": 3.03}, "agreement_on_the_lowest_work": "The methods span 0.92 J/m², or 27% of their mean size.", "peak_traction_GPa": {"r2SCAN": 39.3, "PBEsol": 37.9, "r2SCAN+rVV10": 40.9}, "agreement_on_the_traction": "The methods span 3 GPa, or 8% of their mean size.", "opening_at_the_peak_r2SCAN_ang": 0.49, "Griffith_toughness_r2SCAN_MPa_sqrt_m": [1.05, 1.11], "stiffness_along_the_normal_r2SCAN_GPa": 411, "cut": {"bonds_broken_in_the_cell": "2 Hf–O of 2.13 Å, 2 Hf–O of 2.23 Å, 2 Hf–O of 2.24 Å, 2 O–O of 2.52 Å, 2 O–O of 2.53 Å", "outermost_atoms": "1 O on both faces", "gap_between_its_atomic_planes_ang": 0.17, "bonds_broken_per_nm2": 39.4, "rigid_work_per_broken_bond_r2SCAN_eV": 0.78}, "perfect_crystal_r2SCAN": {"space_group": "Pca2_1 (29)", "conventional_cell_to_which_the_indices_refer": {"a_ang": 5.237, "b_ang": 5.026, "c_ang": 5.052}, "gap_eV": 4.94, "atoms": [{"element": "O", "neighbours_ang": "1 Hf at 2.117, 1 Hf at 2.138, 2 Hf at 2.231, 1 O at 2.520, 2 O at 2.532", "bader_charge_e": -1.34}, {"element": "O", "neighbours_ang": "1 Hf at 2.033, 2 Hf at 2.134", "bader_charge_e": -1.33}, {"element": "Hf", "neighbours_ang": "1 O at 2.033, 1 O at 2.117, 3 O at 2.136, 2 O at 2.231", "bader_charge_e": 2.67}]}, "rigid_opening_r2SCAN": {"columns": ["opening_ang", "energy_J_per_m2", "traction_GPa", "gap_eV"], "rows": ["0 | 0.0 | -0.01 | 4.94", "0.15 | 0.19 | 23.2 | 4.86", "0.3 | 0.638 | 35.0 | 4.5", "0.45 | 1.201 | 39.1 | 4.22", "0.49 | 1.358 | 39.3 | 4.17", "0.6 | 1.786 | 38.4 | 4.04", "0.8 | 2.509 | 33.5 | 3.93", "1.05 | 3.246 | 25.4 | 3.86", "1.4 | 3.949 | 15.4 | 3.71", "1.9 | 4.484 | 7.09 | 3.51", "2.6 | 4.788 | 2.48 | 3.41", "3.6 | 4.914 | 0.56 | 3.38", "apart | 4.943 | – | 3.38"]}, "starts_on_the_coarser_mesh_r2SCAN": [{"start": "the rigid cut", "cut": {"bonds_broken_in_the_cell": "2 Hf–O of 2.03 Å, 2 Hf–O of 2.14 Å, 2 Hf–O of 2.23 Å, 2 Hf–O of 2.24 Å, 2 O–O of 2.53 Å", "outermost_atoms": "1 O on both faces", "shape": "the sides interlock by 1.23 Å"}, "work_J_per_m2": 3.44, "ended": "with atoms on other sites"}, {"start": "the rigid cut", "work_J_per_m2": 3.44, "ended": "as the one given"}, {"start": "another start's end, with its atoms renumbered", "work_J_per_m2": 3.44}, {"start": "a shake of the best", "work_J_per_m2": 3.44}, {"start": "the potential's lowest", "cells": 2, "cut": "another, which is stepped", "work_J_per_m2": 3.38, "ended": "as the one given"}, {"start": "the potential's lowest", "cells": 2, "work_J_per_m2": 3.39}, {"start": "a shake of the best", "cells": 2, "cut": "another, which is stepped", "work_J_per_m2": 3.38}], "relaxed_slab_r2SCAN": {"slab_gap_eV": 4.32, "ionisation_energy_of_the_highest_filled_level_which_may_be_a_surface_state_eV": 7.62, "outermost_atoms_of_either_face": [{"element": "O", "depth_ang": 0.0, "moved_outwards_ang": -0.15, "moved_sideways_ang": 0.21, "neighbours_ang": "1 Hf at 1.980, 1 Hf at 2.038", "bader_charge_e": -1.26}, {"element": "O", "depth_ang": 0.2, "moved_outwards_ang": 0.18, "moved_sideways_ang": 0.53, "neighbours_ang": "1 Hf at 1.998, 1 Hf at 2.042", "bader_charge_e": -1.28}, {"element": "Hf", "depth_ang": 0.94, "moved_outwards_ang": -0.03, "moved_sideways_ang": 0.04, "neighbours_ang": "1 O at 1.968, 1 O at 1.980, 1 O at 2.019, 1 O at 2.042, 1 O at 2.331", "bader_charge_e": 2.58}, {"element": "Hf", "depth_ang": 1.11, "moved_outwards_ang": 0.13, "moved_sideways_ang": 0.07, "neighbours_ang": "1 O at 1.998, 1 O at 2.014, 1 O at 2.038, 1 O at 2.089, 1 O at 2.270, 1 O at 2.328", "bader_charge_e": 2.6}, {"element": "O", "depth_ang": 1.8, "moved_outwards_ang": -0.03, "moved_sideways_ang": 0.26, "neighbours_ang": "1 Hf at 1.968, 1 Hf at 2.014, 1 Hf at 2.232", "bader_charge_e": -1.3}], "structure": {"cell_ang": [[5.026, 0.0, 0.0], [0.0, 5.052, 0.0], [0.0, 0.0, 28.0]], "atoms_ang": ["O -2.527 -2.474 6.396", "O -4.983 -0.123 6.599", "Hf -3.715 -3.752 7.332", "Hf -1.288 -1.300 7.511", "O -0.215 -2.860 8.198", "O -2.601 0.032 8.440", "O -2.629 -2.511 8.980", "O -0.248 -0.421 9.328", "Hf -1.313 -3.781 9.910", "Hf -3.699 -1.283 10.238", "O -4.695 -3.031 10.809", "O -2.337 0.009 11.224", "O -2.322 -2.526 11.539", "O -4.669 -0.554 12.016", "Hf -3.682 -3.782 12.538", "Hf -1.344 -1.256 12.883", "O -0.356 -3.080 13.405", "O -2.711 0.007 13.934", "O -2.711 -2.519 14.106", "O -0.356 -0.554 14.634", "Hf -1.344 -3.782 15.157", "Hf -3.682 -1.256 15.501", "O -4.669 -3.080 16.023", "O -2.322 0.000 16.501", "O -2.337 -2.517 16.815", "O -4.695 -0.505 17.231", "Hf -3.699 -3.809 17.801", "Hf -1.313 -1.255 18.129", "O -0.248 -2.947 18.712", "O -2.629 0.015 19.060", "O -2.601 -2.494 19.599", "O -0.215 -0.334 19.841", "Hf -1.288 -3.826 20.528", "Hf -3.715 -1.226 20.708", "O -4.983 -2.649 21.440", "O -2.527 0.052 21.643"]}}, "slab_in_the_wider_cell_r2SCAN": {"cell": "7.13 × 7.13 Å", "sort": "a reconstruction of the same cut, though it was reached from a stepped one", "slab_gap_eV": 4.47, "ionisation_energy_of_the_highest_filled_level_which_may_be_a_surface_state_eV": {"upper_face": 7.68, "lower_face": 7.6}, "outermost_atoms_of_the_upper_face": [{"element": "O", "depth_ang": 0.0, "neighbours_ang": "1 Hf at 1.991, 1 Hf at 2.047", "bader_charge_e": -1.27}, {"element": "O", "depth_ang": 0.01, "neighbours_ang": "1 Hf at 1.988, 1 Hf at 2.027", "bader_charge_e": -1.27}, {"element": "O", "depth_ang": 0.04, "neighbours_ang": "1 Hf at 1.981, 1 Hf at 2.025", "bader_charge_e": -1.28}, {"element": "O", "depth_ang": 0.16, "neighbours_ang": "1 Hf at 1.990, 1 Hf at 2.054", "bader_charge_e": -1.29}, {"element": "Hf", "depth_ang": 0.93, "neighbours_ang": "1 O at 1.988, 2 O at 2.026, 1 O at 2.087, 1 O at 2.136", "bader_charge_e": 2.6}], "outermost_atoms_of_the_lower_face": [{"element": "O", "depth_ang": 0.0, "neighbours_ang": "1 Hf at 1.991, 1 Hf at 2.047", "bader_charge_e": -1.27}, {"element": "O", "depth_ang": 0.01, "neighbours_ang": "1 Hf at 1.988, 1 Hf at 2.026", "bader_charge_e": -1.27}, {"element": "O", "depth_ang": 0.05, "neighbours_ang": "1 Hf at 1.980, 1 Hf at 2.025", "bader_charge_e": -1.28}, {"element": "O", "depth_ang": 0.16, "neighbours_ang": "1 Hf at 1.990, 1 Hf at 2.055", "bader_charge_e": -1.29}, {"element": "Hf", "depth_ang": 0.93, "neighbours_ang": "1 O at 1.988, 2 O at 2.026, 1 O at 2.084, 1 O at 2.139", "bader_charge_e": 2.6}], "structure": {"cell_ang": [[5.026, -5.052, 0.0], [5.026, 5.052, 0.0], [0.0, 0.0, 28.9]], "atoms_ang": ["O -2.452 -2.335 7.127", "O 4.720 -3.013 11.519", "O -2.707 -0.002 11.946", "O 2.306 -0.007 11.926", "O -2.698 -2.529 12.243", "O 2.950 -3.033 7.132", "O 0.422 -0.500 7.174", "O 4.807 -0.167 7.284", "Hf -1.353 -3.699 8.073", "Hf 4.159 -4.354 8.082", "Hf -3.846 -1.266 8.177", "Hf 1.780 -1.717 8.054", "O -4.701 -2.965 8.827", "O 0.353 -2.945 8.806", "O -2.441 -0.085 9.161", "O 2.617 -0.072 9.135", "O -2.303 -2.629 9.703", "O 2.648 -2.550 9.755", "O -4.773 -0.484 10.012", "O 0.035 -0.263 9.922", "Hf -3.722 -3.813 10.590", "Hf 1.312 -3.821 10.599", "Hf -1.370 -1.289 10.949", "Hf 3.685 -1.287 10.961", "O -0.308 -3.029 11.493", "O 4.703 -3.055 16.776", "O -2.695 0.002 17.199", "O 2.337 -0.003 17.176", "O -2.706 -2.528 17.516", "O 2.331 -2.533 12.260", "O -0.356 -0.554 12.716", "O 4.669 -0.554 12.716", "Hf -1.344 -3.782 13.239", "Hf 3.682 -3.782 13.239", "Hf -3.682 -1.256 13.583", "Hf 1.344 -1.256 13.583", "O -4.669 -3.080 14.106", "O 0.356 -3.080 14.106", "O -2.315 0.007 14.634", "O 2.711 0.007 14.634", "O -2.315 -2.519 14.806", "O 2.711 -2.519 14.806", "O -4.669 -0.554 15.335", "O 0.356 -0.554 15.335", "Hf -3.682 -3.782 15.857", "Hf 1.344 -3.782 15.857", "Hf -1.344 -1.256 16.202", "Hf 3.682 -1.256 16.202", "O -0.333 -3.034 16.743", "O 5.446 -3.029 22.275", "O -2.456 0.180 22.317", "O 2.941 -0.511 22.307", "O -0.217 -2.698 22.161", "O 2.332 -2.524 17.497", "O -0.303 -0.491 17.949", "O 4.728 -0.470 17.918", "Hf -1.337 -3.809 18.486", "Hf 3.658 -3.814 18.504", "Hf -3.727 -1.290 18.848", "Hf 1.309 -1.298 18.837", "O -4.989 -2.788 19.535", "O 0.254 -3.008 19.436", "O -2.308 -0.111 19.739", "O 2.642 -0.026 19.681", "O -2.408 -2.608 20.308", "O 2.584 -2.617 20.285", "O -4.708 -0.441 20.614", "O 0.343 -0.421 20.632", "Hf -3.254 -4.247 21.385", "Hf 1.179 -3.798 21.267", "Hf -1.355 -1.182 21.370", "Hf 4.158 -1.831 21.365"]}}, "notes_on_the_results": {"doubts": ["The narrow slab's relaxation reaches its held middle, whose bonds changed by up to 3.4% and whose forces reach 0.5 eV/Å. So a thicker slab may give a lower work.", "The wider slab's relaxation reaches its held middle, whose bonds changed by up to 2.8% and whose forces reach 0.7 eV/Å. So a thicker slab may give a lower work.", "A relaxation ended before it had converged."]}, "run_times": ["r²SCAN relaxation of the crystal, in VASP (12 atoms): 369 s on 32 vCPUs (Intel Xeon).", "a search of cuts and their faces on the learned potential PET-MAD (36 atoms): 545 s on 16 vCPUs (AMD EPYC).", "r²SCAN relaxation of a slab, in VASP, 8 runs (36 to 72 atoms): 787 to 7,659 s each on 32 vCPUs (AMD EPYC, Intel Xeon).", "r²SCAN relaxation of a slab, from a shake, in VASP, 2 runs (36 to 72 atoms): 1,900 to 6,424 s each on 32 vCPUs (AMD EPYC, Intel Xeon).", "r²SCAN single point of a slab, in VASP, 9 runs (36 to 72 atoms): 290 to 3,810 s each on 32 vCPUs (AMD EPYC, Intel Xeon).", "r²SCAN single point of the closed cell, in VASP, 2 runs (36 atoms): 120 to 249 s each on 32 vCPUs (AMD EPYC, Intel Xeon).", "r²SCAN single point of a partly opened cut, in VASP, 11 runs (36 atoms): 217 to 525 s each on 32 vCPUs (AMD EPYC, Intel Xeon).", "PBEsol relaxation of the crystal, in VASP (12 atoms): 151 s on 32 vCPUs (AMD EPYC).", "PBEsol single point of the closed cell, in VASP (36 atoms): 66 s on 32 vCPUs (AMD EPYC).", "PBEsol single point of a slab, in VASP, 4 runs (36 to 72 atoms): 311 to 1,562 s each on 32 vCPUs (AMD EPYC, Intel Xeon).", "PBEsol single point of a partly opened cut, in VASP (36 atoms): 115 s on 32 vCPUs (AMD EPYC).", "r²SCAN+rVV10 single point of the closed cell, in VASP (36 atoms): 202 s on 32 vCPUs (Intel Xeon).", "r²SCAN+rVV10 single point of a slab, in VASP, 4 runs (36 to 72 atoms): 576 to 2,562 s each on 32 vCPUs (AMD EPYC).", "r²SCAN+rVV10 single point of a partly opened cut, in VASP (36 atoms): 344 s on 32 vCPUs (AMD EPYC).", "HSE06 single point of the closed cell, in VASP (36 atoms): 2,661 s on 32 vCPUs (Intel Xeon).", "HSE06 single point of a slab, in VASP, 3 runs (36 to 72 atoms): 5,024 to 32,861 s each on 32 vCPUs (AMD EPYC, Intel Xeon).", "a search of faces in a wider cell on the learned potential PET-MAD, 6 runs (72 atoms): 1,323 to 7,280 s each on 16 vCPUs (AMD EPYC, Intel Xeon).", "r²SCAN phonons and stiffness of the unstrained crystal, in VASP (24 atoms): 2,700 s on 32 vCPUs (AMD EPYC)."]}